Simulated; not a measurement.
{"material": "amorphous Al₅₇Si₃₈Ti₅ oxynitride with 37% N", "family": "silicate, aluminate and oxynitride glasses", "design": {"Al": 57, "Mg": 0, "Sr": 0, "La": 0, "Y": 0, "Sc": 0, "Ta": 0, "Ti": 5, "nitrogen": 37}, "nominal_atomic_percent": {"Al": 23.29, "Si": 15.53, "Ti": 2.04, "O": 37.26, "N": 21.88}, "method": "One small cell of this glass, which a learned potential quenched from the melt. r²SCAN in the DFT code relaxed the atoms without spin, in a cell whose volume the potential had set, and HSE06 was run on the result. A gap lies between a cell's highest filled and lowest empty levels at Γ, so tail and defect states count. The formation energy is from the elements' crystals and O₂ and N₂ molecules, with no correction. The quench is many orders of magnitude faster than any real melt's, and the glass has no hydrogen or pores, so a deposited film may be denser or lighter. This composition may crystallise, unmix or lose nitrogen when it is really melted.", "check_against_measurements": "None of these values has been checked against measurements.", "atoms_in_the_cell": {"Al": 19, "N": 17, "O": 31, "Si": 12, "Ti": 2}, "shows_crystalline_order": false, "formation_energy_ev_per_atom": -2.348, "r2scan_gap_ev": 1.746, "hse06_gap_ev": 2.97, "relaxation": {"converged": true, "steps": 13, "energy_change_ev": -0.231, "largest_force_left_ev_per_angstrom": 0.065}, "structure_from_the_learned_potential": {"cubic_cell_side_angstrom": 9.845, "positions_angstrom": {"Al": [[9.259, 2.073, 7.799], [3.642, 0.312, 1.015], [1.741, 0.199, 8.529], [4.659, 8.499, 8.668], [4.375, 3.36, 9.814], [1.759, 7.174, 8.014], [6.544, 8.503, 1.202], [6.374, 0.934, 8.946], [1.087, 7.985, 1.076], [8.826, 5.912, 7.591], [1.576, 5.055, 2.481], [1.501, 0.109, 2.765], [1.221, 2.626, 0.441], [8.877, 8.854, 8.526], [6.721, 3.766, 7.556], [1.669, 4.486, 8.442], [6.278, 5.654, 9.818], [9.258, 2.715, 2.668], [9.557, 1.019, 4.817]], "N": [[5.141, 4.188, 8.373], [7.102, 9.752, 2.444], [5.665, 5.996, 3.546], [7.05, 6.706, 1.335], [7.638, 9.501, 9.754], [5.613, 0.768, 4.808], [8.08, 4.547, 3.407], [3.157, 4.822, 3.4], [5.614, 9.718, 7.685], [4.365, 5.748, 6.088], [6.047, 7.992, 5.53], [0.014, 9.227, 1.837], [5.491, 3.251, 3.433], [1.78, 7.102, 6.135], [8.254, 9.617, 5.174], [8.012, 2.051, 3.998], [8.234, 6.903, 4.289]], "O": [[8.874, 1.829, 1.164], [8.987, 5.024, 6.121], [3.378, 1.152, 2.57], [7.532, 5.143, 8.515], [0.625, 1.566, 3.414], [3.633, 9.247, 5.975], [2.52, 8.868, 1.671], [9.805, 0.43, 8.042], [2.049, 1.043, 0.238], [4.929, 8.926, 0.539], [0.531, 5.83, 8.324], [2.629, 3.637, 9.766], [4.953, 1.668, 0.099], [8.418, 7.666, 7.129], [2.04, 4.061, 6.661], [0.741, 3.616, 1.839], [7.489, 2.222, 8.124], [6.724, 3.698, 5.831], [2.882, 2.256, 5.058], [2.892, 8.62, 8.477], [2.946, 5.845, 8.4], [0.389, 3.145, 8.774], [0.611, 8.196, 9.116], [1.264, 6.325, 1.395], [2.388, 1.479, 7.512], [1.527, 9.333, 4.462], [5.059, 4.633, 1.152], [3.559, 7.408, 4.282], [5.289, 6.79, 8.66], [0.775, 5.277, 4.114], [0.285, 2.135, 6.124]], "Si": [[8.497, 0.221, 1.401], [5.257, 9.479, 6.067], [7.267, 6.168, 2.955], [7.788, 8.039, 5.513], [4.437, 5.602, 7.766], [9.072, 5.444, 4.582], [6.992, 3.402, 4.269], [4.744, 4.704, 2.849], [1.949, 2.436, 6.332], [2.529, 8.318, 5.228], [7.146, 0.528, 4.025], [5.003, 6.796, 4.894]], "Ti": [[4.292, 1.878, 3.974], [2.526, 5.506, 5.261]]}}, "structure_relaxed_by_dft": {"cubic_cell_side_angstrom": 9.845, "positions_angstrom": {"Al": [[9.33, 2.082, 7.857], [3.44, 0.087, 1.21], [1.761, 0.181, 8.516], [4.638, 8.58, 8.654], [4.519, 3.387, 9.832], [1.761, 7.119, 8.06], [6.453, 8.53, 1.181], [6.449, 0.995, 8.866], [0.931, 7.86, 1.078], [8.897, 5.936, 7.542], [1.606, 5.013, 2.467], [1.085, 9.662, 2.914], [1.379, 2.569, 0.485], [8.864, 8.84, 8.522], [6.786, 3.83, 7.552], [1.75, 4.442, 8.479], [6.28, 5.684, 9.765], [9.233, 2.674, 2.629], [9.396, 1.163, 4.892]], "N": [[5.256, 4.322, 8.433], [7.017, 9.772, 2.432], [5.687, 6.042, 3.534], [7.036, 6.749, 1.289], [7.592, 9.491, 9.714], [5.559, 0.801, 4.785], [8.106, 4.612, 3.366], [3.173, 4.809, 3.399], [5.584, 9.781, 7.665], [4.388, 5.742, 6.083], [6.032, 8.029, 5.514], [9.628, 9.02, 1.832], [5.512, 3.332, 3.471], [1.809, 7.055, 6.196], [8.183, 9.682, 5.167], [7.972, 2.102, 3.985], [8.242, 6.973, 4.241]], "O": [[8.841, 1.759, 1.168], [9.052, 5.087, 6.061], [3.667, 1.28, 2.425], [7.61, 5.201, 8.48], [0.505, 1.423, 3.433], [3.62, 9.224, 5.981], [2.315, 8.78, 1.898], [9.827, 0.413, 8.074], [2.076, 0.933, 0.26], [4.797, 8.936, 0.562], [0.571, 5.754, 8.325], [2.748, 3.581, 9.779], [5.299, 1.86, 9.844], [8.444, 7.689, 7.086], [2.109, 4.019, 6.696], [0.814, 3.501, 1.89], [7.579, 2.267, 8.041], [6.771, 3.806, 5.833], [2.802, 2.203, 4.995], [2.863, 8.591, 8.478], [2.992, 5.828, 8.436], [0.498, 3.094, 8.845], [0.569, 8.125, 9.124], [1.266, 6.214, 1.312], [2.406, 1.441, 7.495], [1.421, 9.183, 4.552], [5.084, 4.69, 1.176], [3.52, 7.349, 4.306], [5.303, 6.89, 8.605], [0.805, 5.356, 4.059], [0.281, 2.177, 6.176]], "Si": [[8.393, 0.185, 1.373], [5.231, 9.522, 6.053], [7.275, 6.23, 2.919], [7.771, 8.084, 5.479], [4.479, 5.659, 7.763], [9.103, 5.519, 4.525], [7.006, 3.492, 4.272], [4.766, 4.748, 2.848], [1.974, 2.412, 6.324], [2.519, 8.277, 5.271], [7.075, 0.572, 3.993], [5.015, 6.802, 4.89]], "Ti": [[4.291, 1.953, 3.941], [2.565, 5.497, 5.26]]}}, "run_times": ["a learned potential's quench at 7 K/ps in LAMMPS, 4 melts to a run, 4 runs (399 to 401 atoms): 3,653 to 3,988 s each on 4 vCPUs (AMD EPYC).", "a learned potential's quench of 6 small cells in LAMMPS (81 atoms): 290 s on 4 vCPUs (AMD EPYC).", "r²SCAN relaxation, 6 runs (78 to 81 atoms): 26 to 97 s each on 16 vCPUs (AMD EPYC, Intel Xeon).", "r²SCAN single point, 6 runs (78 to 81 atoms): 5 to 20 s each on 16 vCPUs (AMD EPYC, Intel Xeon).", "HSE06 single point, 6 runs (78 to 81 atoms): 14 to 44 s each on 16 vCPUs (AMD EPYC, Intel Xeon)."]}